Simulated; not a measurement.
{"subject": "Segregation of F to the (10-11)[1-210] symmetric tilt boundary of Ru (hcp)", "series": ["Guests at the (10-11)[1-210] symmetric tilt boundary of Ru (hcp), in which the guest changes", "F at the grain boundaries of Ru (hcp), in which the boundary changes", "F at the (10-11)[1-210] symmetric tilt boundary of hcp metals, in which the host changes"], "method": "Plane-wave PAW r²SCAN, at a cutoff of 570 eV, with no spin–orbit coupling, zero-point energy or entropy. The periodic cell has 140 sites and one guest for every 0.66 nm² of the boundary, 8.3 Å from its images. Its size is fixed, and its second boundary, whose atoms are held, is 14.4 Å away. The learned potential PET-MAD proposed forms at the boundary from 47 starts. r²SCAN relaxed 6 of those forms, mostly the likeliest to be lowest. The perfect crystal, in a cell of 96 sites, was searched likewise. The starts had the guest both on sites and in holes, and an atom that it replaces goes to the perfect crystal. A guest beside a vacancy wasn't tried, and a large one may lie lower there. Relaxations ran to 0.015 eV/Å, looser than the program's default, on 6 k-points with a Gaussian smearing of 0.25 eV. Each energy is a single point on 29 k-points, at a smearing of 0.15 eV, with a search for lower electronic states, extrapolated to no smearing. In those the program solves a few k-points and interpolates to the rest, which isn't its default, and the search's trials take a coarser mesh. The other cells' meshes are about as dense. The other methods are such single points on r²SCAN's lowest structures, scaled to their own volume of Ru: PBEsol (510 eV, lengths × 0.9954) and RPBE (510 eV, lengths × 1.0116). Neighbours are an element's atoms up to 1.25 times as far as its nearest. A segregation energy is a form's energy less that of the guest's lowest form in the perfect crystal, so a negative one means that the boundary binds it. Whether the guest would dissolve or precipitate isn't tested.", "known_errors": "In our tests on 14 cases in metals, twice the area moved the lowest segregation energy by 0.04 eV on average (6% of the mean size, and at most 0.20 eV), and the change in the work of separation by 0.05 eV on average (5% of the mean size, and at most 0.39 eV). Harder searches on other potentials found a form over 0.05 eV lower, in the bulk or at the boundary, in none of 40 random cases, and on the faces in 1 of 40.", "lab_check": "This sort missed its lab check, of segregation energies in metals. Differences between guests' enthalpies in one metal were off by 0.43 eV, or 139% of their measured size. The median of three of our higher-energy boundaries stood for a polycrystal. Ours is the lowest site's energy at 0 K, while a measurement is made hot, and averages over many sites.", "clean_boundary": {"method": "r²SCAN", "crystal": "hcp", "disorientation_deg": 57.59, "energy_J_m2": 0.591, "excess_volume_A": 0.06, "work_of_separation_J_m2": 5.73, "roomiest_hole_radius_A": 1.89, "roomiest_hole_radius_in_the_bulk_A": 1.89, "repeat_in_coincidence_cells": 1, "found_by": "A search of 1,969 trials on interatomic potentials, ranked by the learned PET-MAD, varied the grains' slide, the boundary's number of atoms and its repeat, at the crystal's composition. r²SCAN relaxed the lowest candidates, and this is the lowest of those that ended soundly, or the simplest that ties with it."}, "in_the_perfect_crystal": [{"form": "in place of Ru", "r²SCAN": {"site_without_the_guest": {"neighbours": "12 Ru at a mean 2.67 Å", "Voronoi_volume_A3": 13.5}, "guest_off_that_site_A": 0.73, "guest_to_neighbours_A": {"Ru": [2.14, 2.15, 2.15]}, "guest_Voronoi_volume_A3": 13.5, "largest_move_of_the_host_A": 0.06, "guest_Bader_charge_e": -0.68}}, {"form": "interstitial", "r²SCAN": {"nearest_site_of_the_clean_cell_A": 1.68, "guest_to_neighbours_A": {"Ru": [1.99, 1.99, 1.99, 2.32, 2.32, 2.32]}, "guest_Voronoi_volume_A3": 9.9, "largest_move_of_the_host_A": 0.3, "guest_Bader_charge_e": -0.73, "above_the_lowest_eV": 1.62}}], "at_the_boundary": [{"form": "in place of Ru, 2.3 Å from the plane", "such_places_per_nm2": 15.21, "r²SCAN": {"site_without_the_guest": {"neighbours": "12 Ru at a mean 2.69 Å", "Voronoi_volume_A3": 13.7}, "guest_off_that_site_A": 0.58, "guest_to_neighbours_A": {"Ru": [2.15, 2.33, 2.49, 2.54]}, "guest_Voronoi_volume_A3": 14.0, "largest_move_of_the_host_A": 0.19, "guest_Bader_charge_e": -0.71, "segregation_energy_eV": -0.73}}, {"form": "in place of Ru, on the plane (the tightest site)", "such_places_per_nm2": 7.6, "r²SCAN": {"site_without_the_guest": {"neighbours": "11 Ru at a mean 2.61 Å", "Voronoi_volume_A3": 13.0}, "guest_off_that_site_A": 0.67, "guest_to_neighbours_A": {"Ru": [2.18, 2.18, 2.19, 2.46]}, "guest_Voronoi_volume_A3": 13.1, "largest_move_of_the_host_A": 0.09, "guest_Bader_charge_e": -0.7, "segregation_energy_eV": -0.66}}, {"form": "in place of Ru, 2.3 Å from the plane", "such_places_per_nm2": 15.21, "r²SCAN": {"site_without_the_guest": {"neighbours": "12 Ru at a mean 2.68 Å", "Voronoi_volume_A3": 13.6}, "guest_off_that_site_A": 0.64, "guest_to_neighbours_A": {"Ru": [2.12, 2.29, 2.3]}, "guest_Voronoi_volume_A3": 13.8, "largest_move_of_the_host_A": 0.14, "guest_Bader_charge_e": -0.7, "segregation_energy_eV": -0.31}}, {"form": "in place of Ru, 0.5 Å from the plane (the roomiest site)", "such_places_per_nm2": 7.6, "r²SCAN": {"site_without_the_guest": {"neighbours": "13 Ru at a mean 2.75 Å", "Voronoi_volume_A3": 14.1}, "guest_off_that_site_A": 0.73, "guest_to_neighbours_A": {"Ru": [2.14, 2.19, 2.2]}, "guest_Voronoi_volume_A3": 14.2, "largest_move_of_the_host_A": 0.08, "guest_Bader_charge_e": -0.68, "segregation_energy_eV": -0.19}}, {"form": "interstitial, 1.1 Å from the plane", "such_places_per_nm2": 15.21, "r²SCAN": {"nearest_site_of_the_clean_cell_A": 1.57, "guest_to_neighbours_A": {"Ru": [1.97, 2.02, 2.06, 2.06]}, "guest_Voronoi_volume_A3": 11.1, "largest_move_of_the_host_A": 0.4, "guest_Bader_charge_e": -0.71, "segregation_energy_eV": -0.04}}, {"form": "interstitial, 1.4 Å from the plane", "such_places_per_nm2": 15.21, "r²SCAN": {"nearest_site_of_the_clean_cell_A": 1.44, "guest_to_neighbours_A": {"Ru": [1.97, 2.08, 2.08, 2.25, 2.26]}, "guest_Voronoi_volume_A3": 10.4, "largest_move_of_the_host_A": 0.53, "guest_Bader_charge_e": -0.72, "segregation_energy_eV": 0.04}}], "lowest_form": {"segregation_energy_eV": {"r²SCAN": -0.73, "PBEsol": -0.73, "RPBE": -0.7}, "agreement": "The methods agree on the sign. In r²SCAN, PBEsol and RPBE the boundary binds the guest. They span 0.03 eV, or 4% of the largest."}, "cohesion": {"method": "The cell is parted at the weakest cut that was found for the clean boundary (others may be as weak) by 13 Å of vacuum, with a dipole correction, and relaxed. The change in the work of separation is the guest's energy on the faces less that in its lowest form at the boundary (Rice and Wang's measure), so a positive one strengthens it and a negative one embrittles it. This is ideal brittle parting, with no plasticity, and it matters only as far as the guest gathers there. r²SCAN relaxed 5 of the potential's forms on the faces.", "lab_check": "This sort passed its lab check, of the sign of a guest's effect on cohesion in metals. Most of those measurements are loose, and the size of the change is unchecked.", "with_the_guest_in_its_lowest_form_on_or_just_under_either_face": {"form": "added, 1.5 Å beyond the outermost plane of a face", "r²SCAN": {"guest_to_neighbours_A": {"Ru": [2.19, 2.24, 2.24]}, "largest_move_of_the_host_A": 0.04, "guest_Bader_charge_e": -0.67, "change_in_work_function_eV": 0.18, "segregation_energy_eV": -5.21}, "change_in_work_of_separation_eV_per_guest": {"r²SCAN": -4.48, "PBEsol": -4.71, "RPBE": -4.39}, "at_this_coverage": {"r²SCAN": {"J_m2": -1.09, "percent_of_the_clean_work": -19.1}}, "agreement": "The methods agree on the sign. In r²SCAN, PBEsol and RPBE it lowers the work of separation of the boundary. They span 0.32 eV, or 7% of the largest."}, "with_the_guest_left_where_that_cut_finds_it": {"form": "1.5 Å beyond the outermost plane of a face, with one Ru site left empty 3.1 Å away", "r²SCAN": {"site_without_the_guest": {"neighbours": "9 Ru at a mean 2.64 Å"}, "guest_off_that_site_A": 3.07, "guest_to_neighbours_A": {"Ru": [2.06, 2.12]}, "largest_move_of_the_host_A": 0.11, "guest_Bader_charge_e": -0.67, "change_in_work_function_eV": 0.1, "segregation_energy_eV": -3.88}, "change_in_work_of_separation_eV_per_guest": {"r²SCAN": -3.15, "PBEsol": -3.21, "RPBE": -3.21}, "at_this_coverage": {"r²SCAN": {"J_m2": -0.77, "percent_of_the_clean_work": -13.4}}, "agreement": "The methods agree on the sign. In r²SCAN, PBEsol and RPBE it lowers the work of this parting, which isn't the easiest. They span 0.06 eV, or 2% of the largest."}}, "structure": {"about": "The lowest form at the boundary, relaxed in r²SCAN, in Å, from the guest outwards. The boundary is normal to z.", "cell": [[6.76, -4.863, 0.0], [6.76, 4.863, 0.0], [0.0, 0.0, 28.861]], "atoms": "F 0.00 0.00 0.00; Ru 0.24 -1.28 1.71; Ru 0.24 2.31 -0.11; Ru -1.15 0.94 2.00; Ru -2.47 -0.30 -0.51; Ru 1.64 0.93 1.97; Ru -1.10 1.22 -2.19; Ru -1.12 -2.64 -0.06; Ru 1.58 1.22 -2.18; Ru 2.95 -0.29 -0.49; Ru 1.59 -2.62 -0.07; Ru -1.11 -1.42 -2.50; Ru 1.59 -1.41 -2.49; Ru -2.46 -1.34 1.78; Ru -2.44 2.26 -0.07; Ru 2.94 -1.34 1.78; Ru 2.92 2.26 -0.07; Ru 0.24 -0.25 4.08; Ru -1.11 3.51 1.82; Ru 0.24 0.08 -4.19; Ru 0.24 -3.64 -2.15; Ru 0.24 3.44 -2.49; Ru 1.59 3.51 1.81; Ru -3.82 0.89 1.83; Ru 0.24 -3.96 1.79; Ru 0.24 2.35 3.73; Ru -3.83 1.20 -2.16; Ru -1.09 -2.50 3.68; Ru 1.58 -2.50 3.67; Ru 4.29 0.89 1.83; Ru -2.46 -0.26 4.08; Ru -3.82 -1.41 -2.49; Ru -2.47 0.09 -4.21; Ru 4.30 1.20 -2.16; Ru 2.94 -0.25 4.08; Ru -2.48 2.34 3.71; Ru 2.95 0.08 -4.21; Ru 4.30 -1.41 -2.49; Ru -5.15 -0.31 -0.46; Ru 0.24 -2.55 -4.56; Ru -1.11 2.32 -4.55; Ru 2.95 2.35 3.71; Ru 1.59 2.32 -4.55; Ru 5.63 -0.31 -0.47; Ru -2.45 -2.53 -4.53; Ru 2.93 -2.53 -4.53; Ru -1.11 1.24 5.79; Ru 1.59 1.24 5.79; Ru -1.11 -1.38 6.11; Ru -1.11 -1.04 -6.26; Ru 1.60 -1.38 6.11; Ru 1.59 -1.04 -6.26; Ru -5.17 -0.23 4.09; Ru -5.17 0.08 -4.21; Ru 0.24 1.20 -6.60; Ru 0.24 -3.62 5.78; Ru 5.65 -0.23 4.10; Ru -3.81 1.24 5.79; Ru 5.65 0.08 -4.20; Ru 0.24 3.49 6.12; Ru -2.46 1.20 -6.60; Ru 4.30 1.24 5.78; Ru 0.24 3.81 -6.25; Ru 2.94 1.20 -6.60; Ru -3.82 -1.38 6.11; Ru -3.81 -1.04 -6.25; Ru 4.30 -1.38 6.11; Ru -1.11 -3.66 -6.60; Ru 4.29 -1.04 -6.25; Ru 1.60 -3.66 -6.60; Ru 0.24 0.11 7.83; Ru -2.46 0.11 7.83; Ru 2.95 0.11 7.83; Ru 0.24 -2.51 8.17; Ru -1.11 2.35 8.18; Ru 0.24 -2.17 -8.32; Ru 1.59 2.35 8.18; Ru -1.11 0.08 -8.64; Ru 1.59 0.08 -8.64; Ru -1.11 2.69 -8.32; Ru 1.59 2.69 -8.32; Ru -2.46 -2.51 8.17; Ru -2.46 -2.17 -8.32; Ru 2.95 -2.51 8.18; Ru 2.94 -2.17 -8.32; Ru -5.17 0.11 7.83; Ru -3.82 0.08 -8.64; Ru 4.30 0.08 -8.64; Ru 5.65 0.11 7.83; Ru -1.11 -1.02 9.88; Ru 1.59 -1.02 9.88; Ru 0.24 1.22 10.23; Ru 0.24 1.57 -10.34; Ru -2.46 1.22 10.23; Ru 0.24 3.84 9.88; Ru -3.81 -1.02 9.88; Ru 2.95 1.22 10.23; Ru -2.46 1.57 -10.34; Ru 0.24 -1.00 -10.73; Ru 4.30 -1.02 9.88; Ru -6.52 0.08 -8.64; Ru 2.95 1.57 -10.34; Ru -1.11 -3.29 -10.34; Ru -1.11 -3.64 10.23; Ru 1.59 -3.29 -10.34; Ru 1.59 -3.64 10.23; Ru -2.46 -1.00 -10.73; Ru 2.95 -1.00 -10.73; Ru -1.11 3.86 -10.73; Ru -5.17 -1.00 -10.73; Ru 0.24 -2.16 11.95; Ru -1.11 2.71 11.95; Ru -1.11 0.09 12.27; Ru 1.59 2.71 11.95; Ru 1.59 0.09 12.27; Ru -2.46 -2.16 11.95; Ru 2.95 -2.16 11.95; Ru -1.11 0.42 -12.62; Ru 1.60 0.42 -12.62; Ru -3.81 0.09 12.27; Ru -1.11 -2.20 -12.62; Ru 0.24 2.66 -12.62; Ru 1.59 -2.20 -12.62; Ru 4.30 0.09 12.27; Ru -2.46 2.66 -12.62; Ru -3.81 0.42 -12.62; Ru 2.95 2.66 -12.62; Ru 4.30 0.42 -12.62; Ru 0.24 -4.44 -12.62; Ru -6.52 0.09 12.27; Ru 0.24 1.57 13.97; Ru -2.46 1.57 13.97; Ru 2.95 1.57 13.97; Ru -1.11 -3.29 13.97; Ru 0.24 -1.00 14.36; Ru 1.59 -3.29 13.97; Ru -2.46 -1.00 14.36; Ru 2.95 -1.00 14.36; Ru -1.11 3.86 14.36; Ru -5.17 -1.00 14.36"}, "run_times": ["relaxations with the learned potential PET-MAD, which propose the guest's sites, 3 runs (96 to 140 atoms): 73 to 375 s each on 16 vCPUs (AMD EPYC).", "r²SCAN relaxation, 6 runs (96 to 97 atoms): 98 to 581 s each on 8 vCPUs (AMD EPYC).", "r²SCAN single point, with a search for lower electronic states, in the DFT code, 10 runs (96 to 141 atoms): 32 to 113 s each on one H200.", "PBEsol stresses of the perfect crystal, for its lattice, in the DFT code (2 atoms): 13 s on 16 vCPUs (AMD EPYC).", "PBEsol single point, with a search for lower electronic states, in the DFT code, 2 runs (96 atoms): 569 to 677 s each on 8 vCPUs (AMD EPYC).", "RPBE stresses of the perfect crystal, for its lattice, in the DFT code (2 atoms): 13 s on 16 vCPUs (AMD EPYC).", "RPBE single point, with a search for lower electronic states, in the DFT code, 2 runs (96 atoms): 547 to 587 s each on 8 vCPUs (AMD EPYC).", "r²SCAN relaxation (140 atoms): 289 s on 16 vCPUs (AMD EPYC).", "r²SCAN relaxation, 10 runs (140 to 141 atoms): 13 to 28 s each on one H200.", "r²SCAN relaxation, 5 runs (140 to 141 atoms): 19 to 23 s each on one H100.", "r²SCAN single point, with a search for lower electronic states, in the DFT code, 4 runs (140 atoms): 59 to 70 s each on one H100.", "PBEsol single point, with a search for lower electronic states, in the DFT code (140 atoms): 29 s on one H100.", "PBEsol single point, with a search for lower electronic states, in the DFT code, 4 runs (140 to 141 atoms): 26 to 47 s each on one H200.", "RPBE single point, with a search for lower electronic states, in the DFT code, 5 runs (140 to 141 atoms): 27 to 47 s each on one H200."]}